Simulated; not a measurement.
{"series": "Adsorption of compounds of Al on bare tetragonal SrTiO₃(001), TiO₂-ended", "what_changes": "the ligands", "about": "These values are gathered from the members' own records, and the series may have further members that aren't given here. A pair of members is compared in the methods that have both. The methods disagree on it if two put it in opposite orders, each by more than any stated margin, and it's otherwise too close to tell if one is within that margin. Signs are counted likewise. A percentage is null where the mean size is within the margin. Agreement between methods doesn't show that they're right.", "quantities": [{"quantity": "adsorption energy, in eV", "methods_and_checks": ["Plane-wave PAW DFT, with one adsorbate in a periodic slab's cell. A learned potential proposed the poses, r²SCAN+rVV10 relaxed the best, and the other functionals took its lowest structure, which they relaxed again on metals and left as it was elsewhere, so another form may be lower in them. Each value is for the lowest structure found in which the adsorbate stays whole, counted from the clean slab and the free adsorbate, and is negative for binding. A member that reacted in every start, or in effect in its lowest structure, is missing. Reactions weren't searched for and no barrier was calculated, so a member with no remark on a lower product may be only metastable too. Members can also differ in their cell, as each one's coverage shows, and unlike surfaces in their slab's thickness and in how fully they're ended."], "members": [{"member": "AlCl3", "note": "0.8 per nm²; Cl bonded to the surface's Ti at 2.36 Å, with 2 Al–Cl bonds much stretched; counted from the monomer, though its vapour can be largely dimers; its class is unchecked against measurements; its own record has a doubt", "r²SCAN+rVV10": -4.03, "rev-vdW-DF2": -3.55, "RPBE-D3": -3.31, "HSE06-D3": -4.42, "ωB97M-V": -4.16}, {"member": "AlMe2Cl", "note": "0.8 per nm²; C bonded to the surface's Ti at 2.24 Å, with 1 Al–C bond much stretched; counted from the monomer, though its vapour can be largely dimers; the search also met a lower product of a reaction, at -3.47 eV in r²SCAN+rVV10; its class is unchecked against measurements; its own record has a doubt", "r²SCAN+rVV10": -2.85, "rev-vdW-DF2": -2.36, "RPBE-D3": -2.31, "HSE06-D3": -3.14, "ωB97M-V": -2.93}, {"member": "AlMe3", "note": "0.8 per nm²; Al bonded to the surface's O at 1.80 Å; counted from the monomer, though its vapour can be largely dimers; the search also met a lower product of a reaction, at -3.32 eV in r²SCAN+rVV10; its class is unchecked against measurements", "r²SCAN+rVV10": -2.46, "rev-vdW-DF2": -2.03, "RPBE-D3": -2.05, "HSE06-D3": -2.68, "ωB97M-V": -2.53}], "agreement": {"margin": 0.05, "all methods": {"on_each_member's_sign": {"agree": 3, "disagree": 0}, "on_each_pair's_order": {"agree": 3, "disagree": 0}}, "rev-vdW-DF2 against r²SCAN+rVV10": {"on_each_member's_sign": {"agree": 3, "disagree": 0}, "on_each_pair's_order": {"agree": 3, "disagree": 0}, "mean_difference": 0.467, "mean_absolute_difference_as_percent_of_the_mean_size": 15.0, "mean_absolute_difference_in_changes_between_members_as_percent_of_their_mean_size": 3.8}, "RPBE-D3 against r²SCAN+rVV10": {"on_each_member's_sign": {"agree": 3, "disagree": 0}, "on_each_pair's_order": {"agree": 3, "disagree": 0}, "mean_difference": 0.557, "mean_absolute_difference_as_percent_of_the_mean_size": 17.9, "mean_absolute_difference_in_changes_between_members_as_percent_of_their_mean_size": 19.7}, "HSE06-D3 against r²SCAN+rVV10": {"on_each_member's_sign": {"agree": 3, "disagree": 0}, "on_each_pair's_order": {"agree": 3, "disagree": 0}, "mean_difference": -0.3, "mean_absolute_difference_as_percent_of_the_mean_size": 9.6, "mean_absolute_difference_in_changes_between_members_as_percent_of_their_mean_size": 10.8}, "ωB97M-V against r²SCAN+rVV10": {"on_each_member's_sign": {"agree": 3, "disagree": 0}, "on_each_pair's_order": {"agree": 3, "disagree": 0}, "mean_difference": -0.0933, "mean_absolute_difference_as_percent_of_the_mean_size": 3.0, "mean_absolute_difference_in_changes_between_members_as_percent_of_their_mean_size": 3.8}}}]}